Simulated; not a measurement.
{"material": "P-3m1 MgCl₂(0001) on F-43m GaAs(110)", "family": "junctions of semiconductors and insulators", "design": {"substrate": "GaAs", "film": "MgCl2", "fit": 1}, "method": "One abrupt interface between two stoichiometric slabs in vacuum, at 0 K, with the film strained to the substrate. Indices are on the axes of each space group's standard setting. Each crystal was relaxed beforehand in r²SCAN+rVV10 in VASP. The learned potential PET-MAD ranked its faces and endings, and with D3 chose the arrangement, and but for magnetic metals and some other magnets set the film's thinning and inner displacements and each slab's far face, which DFT holds as they are. r²SCAN+rVV10 in our DFT code (PAW, 480 eV, dipole correction) relaxed up to 6 Å on each side of the interface, and the same atoms of each slab alone, for up to three pairs of endings. The values are those of the pair with the highest work of separation less the cost of its two cuts, which is the potential's less what the bare slabs gain in DFT. Band edges are those of the unstrained bulk crystals in HSE06, plus any spin–orbit shift from r²SCAN in VASP, lined up by the atoms' potentials in each slab's middle, and followed to the interface along any field there.", "check_against_measurements": {"summary": "The valence offsets were compared with published measurements on 103 pairs, whatever face was measured, and the conduction offsets on 40, many of them derived from measured gaps. They were 0.91 and 0.93 eV off (root mean square). Half of the valence offsets were within 0.38 eV, but 19 missed by over 1 eV, and the worst by 3.9 eV. Sorted afterwards, those with a face that is said to be made neutral by a partly filled plane, or with a warning of a field, did no better than predicting no change, and those with a gap of over 6 eV were about 1.2 eV off. The work and the dipole are unchecked. About a fifth of the library was added after this comparison: most of its magnets, ordered alloys and semimetals, every crystal of over 24 atoms, and those with Pr, Nd or a noble gas.", "properties": {"valence offset": {"bar": "missed, with a mean error in a change of 0.92 eV, against a bar of 0.35 and 1.76 for predicting no change", "least_change_taken_as_resolved": "0.95 eV"}, "conduction offset": {"bar": "missed, with a mean error in a change of 0.70 eV, against a bar of 0.35 and 1.42 for predicting no change", "least_change_taken_as_resolved": "0.95 eV"}}}, "known_limit": "Our DFT code often warns that a k-mesh, which is shifted off Γ, lacks the crystal's symmetry. For 107 bulk crystals with that warning, the HSE06 gaps were within 0.1 eV of VASP's. Its effect on the slabs is untested.", "warnings": ["Nothing tests how far the two crystals would react in time, or whether this interface could be grown. Other faces, endings or oxygen contents can give very different values."], "caution": "Some of these results are doubtful; see the notes after them.", "substrate": {"formula": "GaAs", "space_group": "F-43m", "lattice_lengths_A": [5.65, 5.65, 5.65], "face": "(110)", "cells_in_the_ending": 1, "outer_planes_before_relaxing": "GaAs, GaAs at 2.0 Å", "on_the_relaxed_bare_face": "each element's outermost atom lies at a depth of 0.0 Å for As and 0.7 Å for Ga", "hse06_gap_eV": 1.31, "r2scan_rvv10_gap_without_spin_orbit_coupling_eV": 1.02, "spin_orbit_coupling_included": true, "bare_ionisation_energy_eV": 5.17, "bare_electron_affinity_eV": 3.86}, "film": {"formula": "MgCl2", "space_group": "P-3m1", "lattice_lengths_A": [3.615, 3.615, 5.845], "face": "(0001)", "cells_in_the_ending": 1, "outer_planes_before_relaxing": "Cl, Mg at 1.4 Å, Cl at 2.7 Å", "on_the_relaxed_bare_face": "each element's outermost atom lies at a depth of 0.0 Å for Cl and 1.4 Å for Mg", "note": "The lattice lengths are the unstrained crystal's, and the bare levels the strained film's.", "hse06_gap_eV": 7.0, "r2scan_rvv10_gap_without_spin_orbit_coupling_eV": 6.38, "spin_orbit_coupling_included": false, "bare_ionisation_energy_eV": 8.94, "bare_electron_affinity_eV": 1.94}, "fit": "10 cells of MgCl₂(0001) on 5 of GaAs(110), with [14-50] along [1-11], in 112.9 Å² and 240 atoms; the film is strained by +4.6% and −4.7% in the plane and +0.3% along its normal", "values": {"valence_offset_eV": -3.83, "conduction_offset_eV": 1.87, "work_of_separation_J_per_m2": 0.15, "shortest_distance_across_A": 3.49, "interface_dipole_eV": -0.05, "alignment": "straddling (type I), with the lower conduction edge in GaAs and the higher valence edge in GaAs"}, "standard_errors": {}, "definitions": {"valence_offset_eV": "The film's valence edge less the substrate's.", "conduction_offset_eV": "The film's conduction edge less the substrate's.", "work_of_separation_J_per_m2": "The energy to part the interface into two relaxed slabs, with the film still strained.", "shortest_distance_across_A": "The shortest distance between an atom of the substrate and one of the film.", "interface_dipole_eV": "How far joining raises the film's levels against the substrate's, from where a common vacuum level puts them."}, "search": ["the learned potential PET-MAD, with D3's dispersion, relaxed 32 placings, and has a work of separation of 0.17 J/m² for this one", "GaAs ends, before relaxing and in one cell of its face, in GaAs, GaAs at 2.0 Å", "MgCl₂ ends, before relaxing and in one cell of its face, in Cl, Mg at 1.4 Å, Cl at 2.7 Å"], "other_endings": [], "bonding": "shortest distance across 3.49 Å (Cl–As, the film's atom first); contacts within 1.17 times their covalent radii and 0.7 Å of both atoms' shortest: none", "structure": {"cell_A": [[-7.99, 5.65, 0.0], [-3.995, -11.299, 0.0], [0.0, 0.0, 60.48]], "symbols": "Ga As Ga As Ga As Ga As Ga As Ga As Ga As Ga As Ga As Ga As Ga As Ga As Ga As Ga As Ga As Ga As Ga As Ga As Ga As Ga As Ga As Ga As Ga As Ga As Ga As Ga As Ga As Ga As Ga As Ga As Ga As Ga As Ga As Ga As Ga As Ga As Ga As Ga As Ga As Ga As Ga As Ga As Ga As Ga As Ga As Ga As Ga As Ga As Ga As Ga As Ga As Ga As Ga As Ga As Ga As Ga As Ga As Ga As Ga As Ga As Cl Mg Cl Cl Mg Cl Cl Mg Cl Cl Mg Cl Cl Mg Cl Cl Mg Cl Cl Mg Cl Cl Mg Cl Cl Mg Cl Cl Mg Cl Cl Mg Cl Cl Mg Cl Cl Mg Cl Cl Mg Cl Cl Mg Cl Cl Mg Cl Cl Mg Cl Cl Mg Cl Cl Mg Cl Cl Mg Cl Cl Mg Cl Cl Mg Cl Cl Mg Cl Cl Mg Cl Cl Mg Cl Cl Mg Cl Cl Mg Cl Cl Mg Cl Cl Mg Cl Cl Mg Cl Cl Mg Cl Cl Mg Cl Cl Mg Cl Cl Mg Cl Cl Mg Cl Cl Mg Cl Cl Mg Cl Cl Mg Cl Cl Mg Cl Cl Mg Cl", "substrate_atoms": 120, "positions_from_the_learned_potential_A": [[-6.0, -3.23, 7.85], [-8.0, -4.42, 7.18], [-7.99, -5.63, 9.34], [-6.0, -1.4, 9.44], [-5.99, -2.84, 11.43], [-7.99, -4.26, 11.4], [-7.99, -5.65, 13.42], [-5.99, -1.41, 13.42], [-5.99, -2.82, 15.41], [-7.99, -4.24, 15.41], [-7.99, -5.65, 17.41], [-5.99, -1.41, 17.41], [-5.99, -2.82, 19.41], [-7.99, -4.24, 19.41], [-7.99, -5.65, 21.41], [-5.99, -1.41, 21.41], [-5.99, -2.82, 23.4], [-7.99, -4.24, 23.4], [-7.99, -5.66, 25.39], [-5.99, -1.44, 25.42], [-5.99, -2.8, 27.49], [-7.99, -4.23, 27.39], [-7.99, -6.07, 28.97], [-6.0, -1.59, 29.65], [-6.0, 2.42, 7.85], [-8.0, 1.23, 7.18], [-7.99, 0.01, 9.34], [-9.99, -7.05, 9.44], [-5.99, 2.81, 11.43], [-7.99, 1.39, 11.4], [-7.99, 0.0, 13.42], [-9.99, -7.06, 13.42], [-5.99, 2.82, 15.41], [-7.99, 1.41, 15.41], [-7.99, 0.0, 17.41], [-5.99, 4.24, 17.41], [-5.99, 2.82, 19.41], [-7.99, 1.41, 19.41], [-7.99, -0.0, 21.41], [-5.99, 4.24, 21.41], [-5.99, 2.82, 23.4], [-7.99, 1.41, 23.4], [-7.99, -0.02, 25.39], [-5.99, 4.22, 25.41], [-5.99, 2.84, 27.46], [-7.99, 1.42, 27.38], [-7.99, -0.4, 28.97], [-5.99, 4.02, 29.63], [-2.0, -3.23, 7.85], [-4.0, -4.42, 7.18], [-4.0, -5.63, 9.34], [-2.0, -1.4, 9.44], [-2.0, -2.84, 11.43], [-4.0, -4.26, 11.4], [-3.99, -5.65, 13.42], [-2.0, -1.41, 13.42], [-2.0, -2.82, 15.41], [-3.99, -4.24, 15.41], [-3.99, -5.65, 17.41], [-2.0, -1.41, 17.41], [-2.0, -2.82, 19.41], [-3.99, -4.24, 19.41], [-3.99, -5.65, 21.41], [-2.0, -1.41, 21.41], [-2.0, -2.82, 23.4], [-3.99, -4.24, 23.4], [-3.99, -5.66, 25.39], [-1.99, -1.44, 25.42], [-2.0, -2.8, 27.49], [-3.99, -4.22, 27.38], [-3.98, -6.05, 28.96], [-2.0, -1.61, 29.65], [-6.0, -8.88, 7.85], [-4.0, 1.23, 7.18], [-4.0, 0.01, 9.34], [-6.0, -7.05, 9.44], [-5.99, -8.49, 11.43], [-4.0, 1.39, 11.4], [-3.99, 0.0, 13.42], [-5.99, -7.06, 13.42], [-5.99, -8.47, 15.41], [-3.99, 1.41, 15.41], [-3.99, 0.0, 17.41], [-5.99, -7.06, 17.41], [-5.99, -8.47, 19.41], [-3.99, 1.41, 19.41], [-3.99, 0.0, 21.41], [-5.99, -7.06, 21.41], [-5.99, -8.47, 23.4], [-3.99, 1.41, 23.4], [-3.99, -0.02, 25.39], [-5.99, -7.09, 25.41], [-5.99, -8.46, 27.48], [-3.99, 1.42, 27.38], [-4.0, -0.41, 28.98], [-5.98, -7.25, 29.63], [-9.99, -3.23, 7.85], [-4.0, -10.07, 7.18], [-4.0, -11.28, 9.34], [-9.99, -1.4, 9.44], [-9.99, -2.84, 11.43], [-4.0, -9.91, 11.4], [0.0, 0.0, 13.42], [-9.99, -1.41, 13.42], [-9.99, -2.82, 15.41], [-3.99, -9.89, 15.41], [0.0, 0.0, 17.41], [-9.99, -1.41, 17.41], [-9.99, -2.82, 19.41], [-3.99, -9.89, 19.41], [0.0, 0.0, 21.41], [-9.99, -1.41, 21.41], [-9.99, -2.82, 23.4], [-3.99, -9.89, 23.4], [-7.98, 5.64, 25.39], [-9.99, -1.44, 25.42], [-9.98, -2.81, 27.5], [-3.99, -9.88, 27.39], [-7.99, 5.23, 28.98], [-9.98, -1.59, 29.65], [-5.18, 0.89, 53.3], [-3.71, -0.6, 51.92], [-3.03, 1.3, 50.55], [-5.1, 1.02, 47.48], [-3.63, -0.47, 46.11], [-2.96, 1.43, 44.74], [-5.1, 1.02, 41.62], [-3.63, -0.47, 40.25], [-2.96, 1.43, 38.87], [-4.55, 2.81, 35.78], [-3.06, 1.34, 34.43], [-6.41, -8.07, 33.06], [-8.78, 2.02, 53.3], [-7.3, 0.53, 51.92], [-6.63, 2.43, 50.55], [-8.69, 2.15, 47.48], [-7.22, 0.66, 46.11], [-6.55, 2.56, 44.74], [-8.69, 2.15, 41.62], [-7.22, 0.66, 40.25], [-6.55, 2.56, 38.87], [-8.15, 3.93, 35.76], [-6.66, 2.46, 34.39], [-9.97, -6.91, 33.08], [-9.97, -7.02, 53.3], [-4.51, 2.79, 51.92], [-7.83, -6.61, 50.55], [-9.89, -6.89, 47.48], [-4.43, 2.92, 46.11], [-7.75, -6.48, 44.74], [-9.89, -6.89, 41.62], [-4.43, 2.92, 40.25], [-7.75, -6.48, 38.87], [-9.31, -5.05, 35.77], [-7.85, -6.56, 34.44], [-7.2, -4.7, 32.97], [-7.18, -4.76, 53.3], [-5.7, -6.25, 51.92], [-5.03, -4.35, 50.55], [-7.1, -4.63, 47.48], [-5.63, -6.12, 46.11], [-4.95, -4.22, 44.74], [-7.1, -4.63, 41.62], [-5.63, -6.12, 40.25], [-4.95, -4.22, 38.87], [-6.53, -2.83, 35.7], [-5.06, -4.31, 34.35], [-4.37, -2.41, 32.97], [-4.38, -2.5, 53.3], [-2.91, -3.99, 51.92], [-2.23, -2.09, 50.55], [-4.3, -2.37, 47.48], [-2.83, -3.86, 46.11], [-2.16, -1.96, 44.74], [-4.3, -2.37, 41.62], [-2.83, -3.86, 40.25], [-2.16, -1.96, 38.87], [-3.75, -0.59, 35.74], [-2.26, -2.06, 34.36], [-1.58, -0.13, 33.02], [-1.58, -0.24, 53.3], [-8.1, 3.92, 51.92], [-11.42, -5.48, 50.55], [-1.5, -0.11, 47.48], [-8.02, 4.05, 46.11], [-11.35, -5.35, 44.74], [-1.5, -0.11, 41.62], [-8.02, 4.05, 40.25], [-11.35, -5.35, 38.87], [-4.93, -9.59, 35.78], [-11.45, -5.43, 34.45], [-10.8, -3.56, 33.0], [-10.77, -3.63, 53.3], [-9.3, -5.12, 51.92], [-8.63, -3.22, 50.55], [-10.69, -3.5, 47.48], [-9.22, -4.99, 46.11], [-8.55, -3.09, 44.74], [-10.69, -3.5, 41.62], [-9.22, -4.99, 40.25], [-8.55, -3.09, 38.87], [-10.13, -1.69, 35.71], [-8.66, -3.18, 34.35], [-7.98, -1.29, 32.96], [-7.98, -1.37, 53.3], [-6.5, -2.86, 51.92], [-5.83, -0.96, 50.55], [-7.89, -1.24, 47.48], [-6.43, -2.73, 46.11], [-5.75, -0.83, 44.74], [-7.89, -1.24, 41.62], [-6.43, -2.73, 40.25], [-5.75, -0.83, 38.87], [-7.33, 0.55, 35.72], [-5.85, -0.92, 34.35], [-5.17, 0.99, 32.98], [-6.38, -8.15, 53.3], [-4.91, -9.64, 51.92], [-4.23, -7.74, 50.55], [-6.3, -8.02, 47.48], [-4.83, -9.51, 46.11], [-4.16, -7.61, 44.74], [-6.3, -8.02, 41.62], [-4.83, -9.51, 40.25], [-4.16, -7.61, 38.87], [-5.72, -6.2, 35.75], [-4.27, -7.7, 34.38], [-3.61, -5.81, 32.95], [-3.58, -5.89, 53.3], [-10.1, -1.73, 51.92], [-9.43, 0.17, 50.55], [-3.5, -5.76, 47.48], [-10.02, -1.6, 46.11], [-9.35, 0.3, 44.74], [-3.5, -5.76, 41.62], [-10.02, -1.6, 40.25], [-9.35, 0.3, 38.87], [-2.93, -3.97, 35.7], [-9.45, 0.21, 34.34], [-8.76, 2.11, 32.96]], "relaxed_positions_A": [[-6.0, -3.23, 7.85], [-8.0, -4.42, 7.18], [-7.99, -5.63, 9.34], [-6.0, -1.4, 9.44], [-5.99, -2.84, 11.43], [-7.99, -4.26, 11.4], [-7.99, -5.65, 13.42], [-5.99, -1.41, 13.42], [-5.99, -2.82, 15.41], [-7.99, -4.24, 15.41], [-7.99, -5.65, 17.41], [-5.99, -1.41, 17.41], [-5.99, -2.82, 19.41], [-7.99, -4.24, 19.41], [-7.99, -5.65, 21.41], [-5.99, -1.41, 21.41], [-5.99, -2.82, 23.4], [-7.99, -4.24, 23.4], [-7.99, -5.66, 25.39], [-5.99, -1.43, 25.42], [-5.99, -2.8, 27.48], [-7.99, -4.22, 27.39], [-7.99, -6.06, 28.96], [-6.0, -1.59, 29.64], [-6.0, 2.42, 7.85], [-8.0, 1.23, 7.18], [-7.99, 0.01, 9.34], [-9.99, -7.05, 9.44], [-5.99, 2.81, 11.43], [-7.99, 1.39, 11.4], [-7.99, 0.0, 13.42], [-9.99, -7.06, 13.42], [-5.99, 2.82, 15.41], [-7.99, 1.41, 15.41], [-7.99, 0.0, 17.41], [-5.99, 4.24, 17.41], [-5.99, 2.82, 19.41], [-7.99, 1.41, 19.41], [-7.99, 0.0, 21.41], [-5.99, 4.24, 21.41], [-5.99, 2.82, 23.4], [-7.99, 1.41, 23.4], [-7.99, -0.01, 25.38], [-5.99, 4.22, 25.41], [-5.99, 2.84, 27.46], [-7.99, 1.43, 27.38], [-7.99, -0.39, 28.97], [-5.99, 4.04, 29.61], [-2.0, -3.23, 7.85], [-4.0, -4.42, 7.18], [-4.0, -5.63, 9.34], [-2.0, -1.4, 9.44], [-2.0, -2.84, 11.43], [-4.0, -4.26, 11.4], [-3.99, -5.65, 13.42], [-2.0, -1.41, 13.42], [-2.0, -2.82, 15.41], [-3.99, -4.24, 15.41], [-3.99, -5.65, 17.41], [-2.0, -1.41, 17.41], [-2.0, -2.82, 19.41], [-3.99, -4.24, 19.41], [-3.99, -5.65, 21.41], [-2.0, -1.41, 21.41], [-2.0, -2.82, 23.4], [-3.99, -4.24, 23.4], [-3.99, -5.66, 25.38], [-1.99, -1.43, 25.42], [-2.0, -2.8, 27.48], [-3.99, -4.22, 27.38], [-3.99, -6.05, 28.96], [-2.0, -1.6, 29.64], [-6.0, -8.88, 7.85], [-4.0, 1.23, 7.18], [-4.0, 0.01, 9.34], [-6.0, -7.05, 9.44], [-5.99, -8.49, 11.43], [-4.0, 1.39, 11.4], [-3.99, 0.0, 13.42], [-5.99, -7.06, 13.42], [-5.99, -8.47, 15.41], [-3.99, 1.41, 15.41], [-3.99, 0.0, 17.41], [-5.99, -7.06, 17.41], [-5.99, -8.47, 19.41], [-3.99, 1.41, 19.41], [-3.99, 0.0, 21.41], [-5.99, -7.06, 21.41], [-5.99, -8.47, 23.4], [-3.99, 1.41, 23.4], [-3.99, -0.01, 25.38], [-5.99, -7.08, 25.42], [-5.99, -8.46, 27.47], [-3.99, 1.42, 27.39], [-4.0, -0.4, 28.97], [-5.98, -7.24, 29.62], [-9.99, -3.23, 7.85], [-4.0, -10.07, 7.18], [-4.0, -11.28, 9.34], [-9.99, -1.4, 9.44], [-9.99, -2.84, 11.43], [-4.0, -9.91, 11.4], [0.0, 0.0, 13.42], [-9.99, -1.41, 13.42], [-9.99, -2.82, 15.41], [-3.99, -9.89, 15.41], [0.0, 0.0, 17.41], [-9.99, -1.41, 17.41], [-9.99, -2.82, 19.41], [-3.99, -9.89, 19.41], [0.0, 0.0, 21.41], [-9.99, -1.41, 21.41], [-9.99, -2.82, 23.4], [-3.99, -9.89, 23.4], [-7.99, 5.64, 25.39], [-9.99, -1.43, 25.42], [-9.99, -2.8, 27.49], [-3.99, -9.88, 27.39], [-7.99, 5.24, 28.97], [-9.98, -1.58, 29.64], [-5.18, 0.91, 53.28], [-3.71, -0.58, 51.9], [-3.04, 1.33, 50.53], [-5.1, 1.05, 47.46], [-3.63, -0.44, 46.09], [-2.96, 1.45, 44.72], [-5.1, 1.05, 41.6], [-3.63, -0.44, 40.23], [-2.96, 1.45, 38.85], [-4.55, 2.81, 35.79], [-3.07, 1.33, 34.42], [-6.41, -8.07, 33.06], [-8.78, 2.04, 53.28], [-7.31, 0.55, 51.9], [-6.63, 2.46, 50.53], [-8.7, 2.18, 47.46], [-7.23, 0.69, 46.09], [-6.56, 2.58, 44.72], [-8.7, 2.18, 41.6], [-7.23, 0.69, 40.23], [-6.56, 2.58, 38.85], [-8.15, 3.94, 35.77], [-6.66, 2.46, 34.39], [-9.98, -6.92, 33.08], [-9.98, -6.99, 53.28], [-4.51, 2.81, 51.9], [-7.83, -6.58, 50.53], [-9.89, -6.86, 47.46], [-4.43, 2.94, 46.09], [-7.75, -6.46, 44.72], [-9.89, -6.86, 41.6], [-4.43, 2.94, 40.23], [-7.75, -6.46, 38.85], [-9.31, -5.06, 35.78], [-7.86, -6.57, 34.43], [-7.2, -4.7, 32.98], [-7.18, -4.73, 53.28], [-5.71, -6.23, 51.9], [-5.03, -4.32, 50.53], [-7.1, -4.6, 47.46], [-5.63, -6.09, 46.09], [-4.96, -4.2, 44.72], [-7.1, -4.6, 41.6], [-5.63, -6.09, 40.23], [-4.96, -4.2, 38.85], [-6.53, -2.83, 35.71], [-5.06, -4.31, 34.34], [-4.37, -2.42, 32.97], [-4.38, -2.47, 53.28], [-2.91, -3.97, 51.9], [-2.24, -2.06, 50.53], [-4.3, -2.34, 47.46], [-2.83, -3.83, 46.09], [-2.16, -1.94, 44.72], [-4.3, -2.34, 41.6], [-2.83, -3.83, 40.23], [-2.16, -1.94, 38.85], [-3.75, -0.59, 35.75], [-2.26, -2.06, 34.35], [-1.58, -0.13, 33.03], [-1.59, -0.22, 53.28], [-8.1, 3.94, 51.9], [-11.43, -5.45, 50.53], [-1.51, -0.08, 47.46], [-8.03, 4.07, 46.09], [-11.35, -5.33, 44.72], [-1.51, -0.08, 41.6], [-8.03, 4.07, 40.23], [-11.35, -5.33, 38.85], [-4.93, -9.6, 35.79], [-11.45, -5.44, 34.44], [-10.8, -3.56, 33.0], [-10.78, -3.6, 53.28], [-9.3, -5.1, 51.9], [-8.63, -3.19, 50.53], [-10.69, -3.47, 47.46], [-9.22, -4.96, 46.09], [-8.55, -3.07, 44.72], [-10.69, -3.47, 41.6], [-9.22, -4.96, 40.23], [-8.55, -3.07, 38.85], [-10.13, -1.69, 35.72], [-8.66, -3.19, 34.34], [-7.98, -1.29, 32.97], [-7.98, -1.34, 53.28], [-6.51, -2.84, 51.9], [-5.83, -0.93, 50.53], [-7.9, -1.21, 47.46], [-6.43, -2.7, 46.09], [-5.76, -0.81, 44.72], [-7.9, -1.21, 41.6], [-6.43, -2.7, 40.23], [-5.76, -0.81, 38.85], [-7.33, 0.54, 35.73], [-5.86, -0.93, 34.34], [-5.17, 0.99, 32.99], [-6.38, -8.12, 53.28], [-4.91, -9.61, 51.9], [-4.23, -7.71, 50.53], [-6.3, -7.99, 47.46], [-4.83, -9.48, 46.09], [-4.16, -7.59, 44.72], [-6.3, -7.99, 41.6], [-4.83, -9.48, 40.23], [-4.16, -7.59, 38.85], [-5.72, -6.19, 35.75], [-4.27, -7.71, 34.37], [-3.6, -5.81, 32.96], [-3.58, -5.86, 53.28], [-10.1, -1.71, 51.9], [-9.43, 0.2, 50.53], [-3.5, -5.73, 47.46], [-10.02, -1.57, 46.09], [-9.35, 0.32, 44.72], [-3.5, -5.73, 41.6], [-10.02, -1.57, 40.23], [-9.35, 0.32, 38.85], [-2.93, -3.97, 35.72], [-9.45, 0.2, 34.33], [-8.76, 2.11, 32.97]], "largest_force_eV_per_A": 0.012}, "notes_on_the_results": {"warnings": ["The joined cell has rearranged, moving an atom of Cl in MgCl₂ by 1.9 Å, and another search could end elsewhere.", "Alone, the slab of MgCl₂ has rearranged, moving an atom of Cl by 1.9 Å, much as in the joined cell. Its bare levels are that slab's, and the work is measured against it."]}, "run_times": ["structure search with the learned potential PET-MAD and D3 (240 atoms): 346 s on 16 vCPUs (Intel Xeon).", "r²SCAN+rVV10 potentials and edges of a bulk crystal in our DFT code, 2 runs (2 to 3 atoms): 4 to 9 s each on 16 vCPUs (AMD EPYC, Intel Xeon).", "HSE06 band edges of a bulk crystal in our DFT code, 2 runs (2 to 3 atoms): 5 to 11 s each on 16 vCPUs (AMD EPYC, Intel Xeon).", "r²SCAN+rVV10 relaxation of a slab in our DFT code, 3 runs (120 to 240 atoms): 47 to 573 s each on 16 vCPUs (AMD EPYC).", "r²SCAN+rVV10 single point of a slab in our DFT code, 3 runs (120 to 240 atoms): 51 to 241 s each on 16 vCPUs (AMD EPYC)."]}